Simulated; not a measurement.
{"formula": "AgMgPO4", "space_group": "P-1", "property": "band gap", "method": {"name": "HSE06, without phonons or spin–orbit coupling, but for the values that name the coupling", "program": "dft", "known_error": "In our tests on 80 compounds of Cu or Ag, HSE06 missed the measured gap by 0.35 eV on average, and was usually too narrow."}, "notes": ["Coordinates of k are in the reciprocal axes of the conventional cell."], "structure": {"cell": {"a": 5.615, "b": 6.528, "c": 9.514, "alpha": 74.58, "beta": 79.01, "gamma": 77.59}, "sites": [["Ag", "2i", 0.1995, 0.4609, 0.2682], ["Ag", "2i", 0.3016, 0.6166, 0.629], ["Mg", "2i", 0.2134, 0.8326, 0.9332], ["Mg", "2i", 0.3277, 0.9271, 0.2878], ["P", "2i", 0.1828, 0.1402, 0.5943], ["P", "2i", 0.3256, 0.2844, 0.9702], ["O", "2i", 0.0814, 0.7263, 0.3883], ["O", "2i", 0.1389, 0.1563, 0.9501], ["O", "2i", 0.1788, 0.9264, 0.7145], ["O", "2i", 0.2397, 0.5253, 0.925], ["O", "2i", 0.2465, 0.0995, 0.4403], ["O", "2i", 0.3741, 0.2605, 0.6206], ["O", "2i", 0.3757, 0.2094, 0.1345], ["O", "2i", 0.4151, 0.7788, 0.1152]], "relaxed_in": "r²SCAN", "starting_structure": "a guess, made by putting other elements into another crystal's structure, and relaxing or resizing it with learned potentials"}, "values": {"band_gap_eV": 3.59, "gap_type": "indirect", "valence_top_at": "zone-boundary point k = (0, 0.5, 0.5)", "conduction_bottom_at": "Γ", "least_direct_gap_eV": 3.67, "least_direct_gap_at": "Γ", "band_gap_with_spin_orbit_eV": 3.57}, "ground_state": {"method": "r²SCAN", "program": "dft", "energy_above_hull_meV_per_atom": 0, "band_gap_eV": 2.37, "magnetic_order": "none"}, "notes_on_the_results": {"notes": ["The gap with spin–orbit coupling is HSE06's, less the 0.02 eV that the coupling takes from the gap in r²SCAN on this structure."]}, "run_times": {"this_property": ["HSE06 single point with band energies (28 atoms, 32 k-points, bands at 4 k-points): 36 s on 16 vCPUs (AMD EPYC).", "r²SCAN+SOC single point with band energies (28 atoms, 32 k-points, with a search for the band edges over many further k-points): 27 s on 16 vCPUs (AMD EPYC).", "Together these used 17 vCPU-minutes.", "Of these, the runs added for a study of the band edges with spin–orbit coupling (methods run: r²SCAN+SOC) used 7.2 vCPU-minutes.", "A calculation may also rest on runs that weren't added for it."]}}